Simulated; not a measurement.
{"formula": "Li4(OH)3I", "space_group": "P2_1/m", "property": "Bader charges", "method": {"name": "r²SCAN, with Bader's analysis of the density", "program": "our DFT code", "known_error": "In our tests on over 100 crystals, our DFT code's and VASP's mean charges of an element differed by 0.01 e in the median, and by about 0.3 e at most, in perchlorates, where our DFT code's match a calculation with all the electrons."}, "notes": ["A Bader charge is not an oxidation state: in a salt it's usually smaller, and in an alloy it also counts how the atoms share the space.", "Our own script averages the atoms' charges, and gives any maximum of the density on a bond between two like atoms of a non-metal or metalloid to those atoms.", "The values leave out spin–orbit coupling.", "The remaining notes are on the crystal's structure and ground state.", "The gap in r²SCAN is typically 20 to 30% too narrow, by our tests.", "With spin–orbit coupling a gap in r²SCAN is usually too narrow, so it needn't be nearer the real one than the gap without."], "structure": {"cell": {"a": 5.436, "b": 7.798, "c": 6.954, "beta": 92.93}, "sites": [["Li", "2e", 0.0891, 0.25, 0.284], ["Li", "2e", 0.4201, 0.25, 0.0717], ["Li", "4f", 0.1525, 0.5287, 0.8801], ["O", "2e", 0.7402, 0.25, 0.2084], ["O", "4f", 0.2052, 0.0617, 0.1348], ["H", "2e", 0.665, 0.25, 0.3313], ["H", "4f", 0.294, 0.5198, 0.2161], ["I", "2e", 0.3296, 0.25, 0.6508]], "relaxed_in": "r²SCAN", "starting_structure": "a guess, made by putting other elements into another crystal's structure, and relaxing or resizing it with learned potentials"}, "values": {"mean_charges_e": {"Li": 0.89, "O": -1.46, "H": 0.55, "I": -0.83}, "mean_basin_volumes_Å3": {"Li": 3.3, "O": 21.0, "H": 3.4, "I": 59.1}}, "ground_state": {"method": "r²SCAN", "program": "our DFT code", "energy_above_hull_meV_per_atom": 0, "magnetic_order": "none"}, "run_times": {"this_property": ["Our DFT code, r²SCAN single point with Bader charges (22 atoms, 144 k-points): 10 s on 16 vCPUs (AMD EPYC)."]}}